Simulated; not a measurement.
{"reaction": "Ru(dmpd)2 + N2H4 → Ru(NH2NH)(dmpd) + Hdmpd", "what": "Protolysis in the gas: the NH2NH of N2H4 takes the place of dmpd on Ru, and that leaves with its H.", "abbreviations": {"dmpd": "2,4-dimethylpentadienyl, C7H11", "Hdmpd": "2,4-dimethyl-1,3-pentadiene, C7H12"}, "about": "One reaction of two uncharged molecules in the gas. The first is a precursor for atomic layer or chemical vapour deposition, a fragment of one or the product of its earlier exchanges, and the other a co-reactant, etchant, by-product or radical that it may meet. Such reactions run where doses overlap, and are only analogues of those on a surface. The reaction was listed by rule, so the same pair may react faster in another way, and its molecules may never have been made. Each is taken as a monomer, though some, such as BH3 and many of Al's, dimerise. Formulas show which atoms are joined, and no multiple bonds.", "method": {"program": "PySCF 2.15.1, in Gaussian basis sets with density fitting. Elements beyond Kr have scalar-relativistic core potentials, and lighter ones no relativity.", "search": "The learned potential OrbMol-v2 searched each molecule's shapes, conformers and spins. It sought the path from random guesses with the bonds half made, and by drawing the free molecules together, and followed each saddle down on both sides. Isomers of one complex are taken to interconvert freely.", "structures": "The lowest few forms of each molecule and the lowest path's saddles were relaxed in ωB97X-D3(BJ), in def2-TZVP with def2-SVP on C and H. So were that path's intermediates, and the reactants' complex and the deepest one where the potential binds them by over 34 kJ/mol, in one whole spin. That functional also gave the harmonic vibrations (by finite differences), the dipoles, the Mayer bond orders and the Hirshfeld charges, whose free atoms are spherical, spin-restricted Hartree–Fock ones.", "energies": "Single points on those structures in def2-TZVPD, with no counterpoise correction. ωB97M-V is the main method, and each molecule has the spin that is lowest in it. Open shells are unrestricted, and so is a singlet saddle, pair's complex or molecule with a partly filled d shell, where ωB97X-D3(BJ) finds that lower. Those states were tested for stability only in that functional, from which the others start. The d⁰ molecules of Cr, Ru and Os were tested too, unless a doubt says otherwise, but are taken as open shells only where all four functionals prefer that by 8 kJ/mol or more, since exact exchange favours it. Other singlet molecules are restricted and untested. r²SCAN has no exact exchange, and usually puts barriers too low. Spin–orbit coupling is left out, but for the levels of free O, OH and halogen atoms, which are from separate first-order PBE0 runs in our DFT code.", "thermal_terms": "Ideal gases at 1 bar, of rigid rotors with unscaled harmonic vibrations, each in one conformer. The entropy of modes under about 100 cm⁻¹ is damped by Grimme's formula. All the methods share these terms.", "rates": "Transition-state theory from the free reactants over each saddle, with Eckart's tunnelling. That is in series with their meeting, as hard spheres 5 Å across, and with the products' parting, by detailed balance with such a meeting (or for a single product, with its falling apart at kT/h). They're forward rates, in the limit of high pressure, with any complex in a steady state. An error of 10 kJ/mol changes one eightfold at 300 °C. The shared entropies' error can be tenfold too, and isn't in the spread."}, "known_errors": ["Against measurements on small molecules, ωB97M-V missed three of our five marks. Its reaction enthalpies are off by 7 kJ/mol on average (8%) in 27 cases with no transition metal, which passed, and by 20 (24%) in 14 with one, which missed. Its 16 rates of abstraction are off threefold on average, which passed. Its 12 other rates are off twentyfold, and their changes between like cases by 106%, which missed. The worst are its only two of transition metals: Ti(NMe2)4 with NH3 is ten million times too slow, for no known reason, and Fe(CO)4 with H2, which changes spin, 20,000 times too fast. Its 20 activation energies are off by 7 kJ/mol (42%), which missed. In that order CCSD(T), which lacks that Ti case, is off by 6%, 16%, elevenfold, eightfold and 21%. Four more cases have no calculated rate. Nearly all the rates are of silanes and germanes, and none is of Mo, W, Ru, Rh or Ir, nor of an exchange between centres, a silylation, an addition to an oxo or a transfer of O.", "In 47 random cases with a rate, most of them small, a separate search from other random starts gave one over ten times higher in 1 (2%), by 300,000 times, and over ten times lower in 2.", "DFT refines only the potential's lowest saddle for a stage, unless that fails. "], "molecules": {"Ru(dmpd)2": {"spin": "singlet", "reacting_bonds": ["Ru–C 2.15 Å, order 0.51; summed over that group's 5 donor atoms, 2.79"], "charges_e": ["Ru +0.38"], "dipole_D": 2.13, "symmetry_number": 2}, "N2H4": {"spin": "singlet", "reacting_bonds": ["H–N 1.02 Å, order 0.99"], "dipole_D": 2.04, "symmetry_number": 2}, "Ru(NH2NH)(dmpd)": {"spin": "singlet", "reacting_bonds": ["Ru–N 1.95 Å, order 0.77; summed over that group's 2 donor atoms, 1.17"], "charges_e": ["Ru +0.34"], "dipole_D": 2.68, "symmetry_number": 1}, "Hdmpd": {"spin": "singlet", "reacting_bonds": ["H–C 1.10 Å, order 0.96"], "dipole_D": 0.53, "symmetry_number": 1}}, "reaction_enthalpy_at_298_K_kJ_mol": {"ωB97M-V": 119.2, "PW6B95-D3(BJ)": 114.4, "PBE0-D3(BJ)": 117.6, "r²SCAN-D4": 108.1, "range": "11.1 kJ/mol, 10% of their mean size", "signs": "agree"}, "of_which_zero_point_kJ_mol": -6.5, "reaction_entropy_at_298_K_J_mol_K": 69.5, "ωB97M-V_reaction_free_energy_at_1_bar_kJ_mol": {"100 °C": 93.6, "200 °C": 87.2, "300 °C": 80.9, "400 °C": 74.7}, "paths": [{"whole_spin": "singlet", "tries": 188, "path": "The lowest found. A lower one may exist.", "stages": [{"saddle_between": "the reactants' complex and the products' complex, by descents on the potential, whose saddle is like this one", "imaginary_mode_cm-1": "998i", "enthalpy_over_the_free_reactants_at_298_K_kJ_mol": {"ωB97M-V": 71.2, "PW6B95-D3(BJ)": 64.3, "PBE0-D3(BJ)": 46.9, "r²SCAN-D4": 23.2, "range": "48.0 kJ/mol, 93% of their mean size", "signs": "agree"}, "of_which_zero_point_kJ_mol": -6.9, "entropy_at_298_K_J_mol_K": -171.9, "parting": ["Ru–C 2.13 Å, order 0.55; summed over that group's 5 donor atoms, 1.85", "H–N 1.44 Å, order 0.31"], "forming": ["Ru–N 2.05 Å, order 0.65; summed over that group's 2 donor atoms, 0.70", "H–C 1.27 Å, order 0.67"], "charge_on_the_first_reactants_atoms_e": 0.04, "structure_Å": "Ru 0.00 0.00 0.00; C 1.35 -2.01 2.49; H 1.99 -2.87 2.72; H 0.64 -1.79 3.29; C 2.03 -0.89 1.90; C 3.41 -1.16 1.35; H 4.10 -1.46 2.16; H 3.83 -0.29 0.84; H 3.38 -2.00 0.64; C 1.50 0.39 1.71; H 2.24 1.14 1.41; C 0.17 0.93 1.91; C -0.99 0.11 1.92; H -1.95 0.63 2.03; H -0.99 -0.89 2.36; C 0.07 2.42 2.13; H 0.23 2.64 3.19; H 0.82 2.98 1.55; H -0.93 2.80 1.86; C 1.12 -0.26 -1.84; H 0.47 -0.61 -2.64; H 2.10 -0.77 -1.82; C 1.16 1.12 -1.47; C 2.49 1.81 -1.24; H 2.42 2.62 -0.50; H 3.25 1.10 -0.92; H 2.83 2.25 -2.19; C -0.03 1.86 -1.19; H 0.11 2.89 -0.84; C -1.34 1.32 -1.05; C -1.63 -0.05 -1.35; H -2.60 -0.40 -0.99; H -1.35 -0.49 -2.31; C -2.42 2.20 -0.47; H -3.08 2.55 -1.28; H -3.05 1.63 0.24; H -2.02 3.08 0.04; N 0.09 -2.99 -0.67; H 1.11 -3.01 -0.74; H -0.22 -2.64 -1.57; N -0.22 -2.02 0.33; H -1.16 -2.23 0.63; H 0.59 -2.27 1.50"}], "lowest_complexes_found": [{"what": "the products' complex", "enthalpy_over_the_free_reactants_at_298_K_kJ_mol": {"ωB97M-V": 62.2, "PW6B95-D3(BJ)": 59.0, "PBE0-D3(BJ)": 56.8, "r²SCAN-D4": 36.7, "range": "25.5 kJ/mol, 48% of their mean size", "signs": "agree"}, "entropy_at_298_K_J_mol_K": -165.6, "parting": ["Ru–C 2.16 Å, order 0.75; summed over that group's 5 donor atoms, 2.27", "H–N 2.07 Å, order 0.00"], "forming": ["Ru–N 2.10 Å, order 0.77; summed over that group's 2 donor atoms, 0.85", "H–C 1.10 Å, order 0.94"], "charge_on_the_first_reactants_atoms_e": 0.2}]}], "rates": {"°C": [100, 200, 300, 400], "log10_rate_constant_cm3_per_molecule_and_s": {"ωB97M-V": [-25.4, -23.1, -21.6, -20.5], "PW6B95-D3(BJ)": [-24.4, -22.4, -21.0, -20.0], "PBE0-D3(BJ)": [-22.6, -20.5, -19.4, -18.7], "r²SCAN-D4": [-21.1, -18.2, -17.3, -16.8], "range": [4.3, 4.9, 4.3, 3.7]}, "ωB97M-V_log10_chance_per_collision": [-16.0, -13.8, -12.3, -11.3], "ωB97M-V_limited_at_300_°C_by": "a saddle", "ωB97M-V_tunnelling_factor_at_the_highest_saddle": [1.0, 1.0, 1.0, 1.0]}, "run_times": ["search over shapes, conformers and spins, with the learned potential OrbMol-v2 (37 atoms): 268 s on 16 vCPUs (AMD EPYC).", "ωB97X-D3(BJ) relaxations and vibrations, and single points in four functionals, in PySCF (37 atoms): 5,352 s on 16 vCPUs (AMD EPYC).", "search over shapes, conformers and spins, with the learned potential OrbMol-v2, 3 runs (6 to 24 atoms): 16 to 177 s each on 4 vCPUs (AMD EPYC).", "ωB97X-D3(BJ) relaxations and vibrations, and single points in four functionals, in PySCF (6 atoms): 35 s on 4 vCPUs (AMD EPYC).", "ωB97X-D3(BJ) relaxations and vibrations, and single points in four functionals, in PySCF, 2 runs (19 to 24 atoms): 554 to 7,422 s each on 8 vCPUs (AMD EPYC).", "search for a reaction's path, with the learned potential OrbMol-v2 (43 atoms): 3,465 s on 16 vCPUs (AMD EPYC).", "ωB97X-D3(BJ) saddle search and vibrations, and single points in four functionals, in PySCF (43 atoms): 9,164 s on 32 vCPUs (Intel Xeon).", "ωB97X-D3(BJ) relaxation of a complex, its vibrations, and single points in four functionals, in PySCF (43 atoms): 8,687 s on 32 vCPUs (AMD EPYC).", "search for a reaction's path, with the learned potential OrbMol-v2 (43 atoms): 3,507 s on 32 vCPUs (AMD EPYC)."]}